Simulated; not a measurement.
{"material": "P2₁2₁2₁ Tl₂S₅(001) on I4/mmm SnF₄(001)", "family": "junctions of semiconductors and insulators", "design": {"substrate": "SnF4", "film": "Tl2S5", "fit": 1}, "method": "Our DFT code. r²SCAN+rVV10 with PAW at 480 eV and a dipole correction, on two stoichiometric slabs that meet at one interface, in vacuum. A metal's slab is about 12 Å thick, and another's about 18 to 22 Å, or less in the densest crystals. The learned potential PET-MAD, with D3, thins the strained film, relaxes each slab's far face, and searches the placings of a few stored endings. It moves a magnetic metal, and some other magnets, only as a whole, and those thin as a usual metal does. For up to three pairs of endings, DFT then relaxes up to 6 Å on each side of the interface, with the rest of the film rigid, and the same atoms of each slab alone. The values are those of the pair with the highest work of separation less the cost of its two cuts, which is the potential's less what the bare slabs gain in DFT. Band edges are the unstrained bulk crystals' in HSE06, plus spin–orbit shifts from r²SCAN in VASP where an element is as heavy as Cu (in a magnet, only with Se, Br, Te or I). They are lined up by the atoms' potentials in each slab's middle, and followed to the interface along any field there. Where a metal's carriers enter r²SCAN's own bands, they are read just behind the relaxed atoms. The crystals were relaxed once beforehand in VASP's r²SCAN+rVV10, and PET-MAD ranked their faces.", "check_against_measurements": {"summary": "The valence offsets were compared with published measurements on 103 pairs, whatever face was measured, and the conduction offsets on 40, many of them derived from measured gaps. They were 0.91 and 0.93 eV off (root mean square). Half of the valence offsets were within 0.38 eV, but 19 missed by over 1 eV, and the worst by 3.9 eV. Sorted afterwards, those with a face that is said to be made neutral by a partly filled plane, or with a warning of a field, did no better than predicting no change, and those with a gap of over 6 eV were about 1.2 eV off. The work and the dipole are unchecked. About a fifth of the library was added after this comparison: most of its magnets, ordered alloys and semimetals, every crystal of over 24 atoms, and those with Pr, Nd or a noble gas.", "properties": {"valence offset": {"bar": "missed, with a mean error in a change of 0.92 eV, against a bar of 0.35 and 1.76 for predicting no change", "least_change_taken_as_resolved": "0.95 eV"}, "conduction offset": {"bar": "missed, with a mean error in a change of 0.70 eV, against a bar of 0.35 and 1.42 for predicting no change", "least_change_taken_as_resolved": "0.95 eV"}}}, "known_limit": "Our DFT code often warns that a k-mesh, which is shifted off Γ, lacks the crystal's symmetry. For 107 bulk crystals with that warning, the HSE06 gaps were within 0.1 eV of VASP's. Its effect on the slabs is untested.", "no_result": "The band edges of bulk Tl₂S₅ couldn't be calculated, so no DFT was run on the interface. The electrons did not reach self-consistency.", "run_times": ["r²SCAN+rVV10 potentials and edges of a bulk crystal in our DFT code, 2 runs (5 to 28 atoms): 5 to 10 s each on 16 vCPUs (AMD EPYC).", "HSE06 band edges of a bulk crystal in our DFT code (5 atoms): 6 s on 16 vCPUs (AMD EPYC).", "HSE06 band edges of a bulk crystal in our DFT code (28 atoms): 12 s on 60 vCPUs (AMD EPYC).", "structure search with the learned potential PET-MAD and D3 (209 atoms): 1,197 s on 16 vCPUs (AMD EPYC)."]}